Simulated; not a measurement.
{"formula": "CrNb3Te6", "space_group": "P6_322", "property": "magnetic ground state among collinear orders", "method": {"name": "r²SCAN+rVV10", "program": "dft", "known_error": "On metals of V to Ni other than oxides and halides in our tests, it told rightly whether a magnet has a net moment or is an antiferromagnet in 82 of 96, made strong magnets' net moments 14% too large on average, and gave moments to 13 of 22 that have no magnetic order. Its competing phases and elements may have used any of our builds. Put on one zero, their energies agreed within 0.13 meV per atom in nine of ten, but about one magnetic run in fifty ended in another state."}, "notes": ["The moments are spins alone, and a site's is that within a sphere whose radius is about 0.4 of its atom's shortest bond.", "A label such as Nb1 counts that element's sites, in the structure's order.", "The values with spin–orbit coupling rest on a further run, with no atom moved and the spins started along c. All the others leave it out.", "The polarisation is averaged over about 0.1 eV.", "Moments that are too large can reverse the polarisation's sign, as they do in iron.", "In our tests, without rVV10, r²SCAN made most magnetic metals' net moments too large, a few by over half. A weak moment can be several times too large, and even a large one may not be real."], "caution": "Some of these results are doubtful; see the notes after them.", "structure": {"cell": {"a": 6.472, "c": 13.652}, "sites": [["Cr", "2c", "1/3", "2/3", 0.25], ["Nb", "2a", 0, 0, 0], ["Nb", "4f", "1/3", "2/3", 0.0016], ["Te", "12i", 0.0074, 0.3342, 0.869]], "relaxed_in": "r²SCAN+rVV10", "starting_structure": "a guess, made by putting other elements into another crystal's structure, and relaxing or resizing it with learned potentials"}, "values": {"magnetic_order": "ferromagnetic", "kind_of_order_is_decided_in_this_method": true, "net_moment_μB_per_formula_unit": 3.09, "magnetisation_T": 0.15, "site_moments_μB": {"Cr": 3.34, "Nb1": 0.03, "Nb2": -0.14}, "spin_polarisation_at_fermi_level_percent": 81, "with_spin_orbit": {"sizes_of_spin_moments_μB": {"Cr": 3.34}, "net_spin_moment_μB_per_formula_unit": 3.09}, "without_it_on_the_same_k_points": {"sizes_of_spin_moments_μB": {"Cr": 3.34}, "net_spin_moment_μB_per_formula_unit": 3.06}, "list_of_orders": [{"order": "parallel spins", "energy_meV_per_magnetic_atom": 0}, {"order": "spins opposed in none of the Cr–Cr pairs at 6.47 Å and half at 7.78 Å", "energy_meV_per_magnetic_atom": 18.0}, {"order": "spins opposed in 2/3 of the Cr–Cr pairs at 6.47 Å and 2/3 at 7.78 Å", "energy_meV_per_magnetic_atom": 34}, {"order": "spins opposed in 2/3 of the Cr–Cr pairs at 6.47 Å and 1/3 at 7.78 Å", "energy_meV_per_magnetic_atom": 34}]}, "ground_state": {"method": "r²SCAN+rVV10", "program": "dft", "energy_above_hull_meV_per_atom": 13}, "notes_on_the_results": {"notes": ["By their coarse meshes of k-points, the list's energies can be several meV off.", "This is the lowest state found from eight collinear starts. The list's distances and energies, per Cr, are from rougher runs with fewer k-points, on the structure relaxed from parallel spins. With the full k-points, and relaxed only where that promised a gain, the best other state lies 19.5 meV per Cr higher. The list leaves out further states, from +36 up.", "It isn't a half-metal: the minority spin has a gap of 0.42 eV, but the Fermi level lies 0.29 eV below it."]}}